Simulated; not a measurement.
{"property": "ideal tensile strength", "host": "InAs", "host_structure": "zinc-blende", "load": "tension along [2 1 1]", "series": ["Ideal strengths of zinc-blende InAs", "The ideal strength of zinc-blende crystals in tension along [2 1 1]"], "definition": "The crystal is stretched along [2 1 1], which is z, with its atoms and the other five stresses relaxed. The x axis is along [0 1 -1]. The ideal strength is the first peak of the true stress against the engineering strain, along a path that keeps the cell's periodicity and the symmetry that the load leaves. It is an upper bound for a crystal with no defects, and real ones usually fail far below it.", "method": "r²SCAN, PBEsol and RPBE each relaxed the crystal and followed its own path, in VASP 6.6.1 (a patched build), in a cell of 2 atoms with 4,096 k-points and Gaussian smearing of 0.1 eV. All values are from plane waves to 600 eV and the PAW datasets In_d_GW and As_d. Stresses were corrected for the basis's Pulay stress. An optimiser of ours relaxed whatever the load's symmetry leaves free, until what was left should change the stress by about 1% or 0.02 GPa, though a point, even the peak, can be some 6% high where the crystal is about to give way. The highest point was then nudged, within that symmetry, and relaxed again more tightly. A fall of under 2% or 0.03 GPa isn't counted as a peak. The peak is the highest calculated point, so its strain can be off by half a step, and its stress can be about 2% low. HSE06 is a single point at r²SCAN's peak, on 125 k-points. Its stress is the slope of its energy along that path, with r²SCAN's change to the finer mesh added, so it only estimates its own peak. The runs had no spin, and at the highest stress a start from parallel moments found no lower state. r²SCAN's path was tested near its highest stress, and further back if it was unstable there. The test took the phonons by finite displacements (Phonopy), at the 8 wavevectors of a supercell of 16 atoms with 96 k-points, and long waves in every direction from the elastic constants under that stress. It misses instabilities at other wavevectors, and any that has healed by that strain. Wavevectors are in the conventional cell's reciprocal vectors. Gaps are those on the k-mesh. There is no spin–orbit coupling, zero-point motion or temperature.", "known_errors": "On the cases calculated so far, the main method missed its check against published measurements, most of them taken from abstracts or at second hand: the limit in tension should be at least the strength of the best whiskers, nanowires and sheets, and was 2.4 times that at the median of 31 axes. But it was over 10% below in 5, mostly fcc metals along [1 1 0], whose measurements are themselves doubtful. Over all, the order was right in 84% of the pairs whose measurements differ by over 30%. In a sample of cases, a finer k-mesh with less smearing moved most peaks by under 1%, but several metals' by up to 7%. Where a curve pauses, the mesh can also decide whether that pause counts as the first peak, and so change the value severalfold. Single points in a second code, our DFT code, on the same structures gave most peak stresses within 2%, and all over 1 GPa within 6%. Where PBEsol's peak was estimated in the same way as HSE06's, as a test, it missed that functional's own by 1% at the median, but by over 10% in a few cases.", "peak_stress_GPa": {"r2SCAN": 10.5, "PBEsol": 10.2, "RPBE": 7.55, "HSE06": 10.7}, "strain_at_the_peak_percent": {"r2SCAN": 20.0, "PBEsol": 21.3, "RPBE": 17.5}, "how_the_path_ends": {"r2SCAN, PBEsol and RPBE": "The stress passes through a smooth peak."}, "earlier_instability": "In r²SCAN no tested phonon or long wave is clearly unstable at a strain of 17.5%, where the stress is 98% of its highest.", "peak_stress_over_modulus_under_this_load_r2SCAN": 0.135, "unstrained_crystal": {"space_group": "F-43m (216)", "conventional_cell_to_which_the_indices_refer": {"r2SCAN": {"a_ang": 6.11}, "PBEsol": {"a_ang": 6.086}, "RPBE": {"a_ang": 6.255}}, "modulus_under_this_load_from_the_elastic_constants_r2SCAN_GPa": 78, "the_same_from_a_parabola_through_the_path's_first_three_points_r2SCAN_GPa": 77, "structure_r2SCAN": {"cell_ang": [[0.0, 3.528, 2.494], [-2.16, 0.0, 3.742], [2.16, 0.0, 3.742]], "atoms_ang": ["In 0.000 0.000 0.000", "As 0.000 0.882 2.494"]}}, "path_r2SCAN": {"columns": ["strain_percent", "stress_GPa", "energy_meV_per_atom", "volume_change_percent", "strain_along_x_percent", "strain_along_y_percent", "the_In–As_bond_that_stretches_most_ang", "gap_eV"], "rows": ["0.0 | 0.01 | 0.0 | 0.0 | 0.0 | 0.0 | 2.646 | 0.0", "1.0 | 0.77 | 0.7 | 0.4 | -0.3 | -0.2 | 2.655 | 0.0", "2.5 | 1.93 | 4.2 | 1.1 | -0.9 | -0.5 | 2.671 | 0.0", "5.0 | 3.8 | 16.8 | 2.3 | -1.6 | -1.0 | 2.7 | 0.0", "7.5 | 5.56 | 36.9 | 3.5 | -2.2 | -1.5 | 2.734 | 0.0", "10.0 | 7.14 | 64.0 | 4.7 | -2.7 | -2.2 | 2.774 | 0.0", "12.5 | 8.49 | 97.1 | 6.0 | -3.1 | -2.7 | 2.82 | 0.0", "15.0 | 9.55 | 134.9 | 7.4 | -3.4 | -3.3 | 2.874 | 0.0", "17.5 | 10.2 | 175.9 | 8.8 | -3.7 | -3.9 | 2.936 | 0.0", "20.0 | 10.5 | 218.4 | 10.3 | -3.9 | -4.4 | 3.017 | 0.0", "21.2 | 10.4 | 239.6 | 11.0 | -3.9 | -4.7 | 3.058 | 0.0", "22.5 | 9.99 | 260.3 | 12.3 | -3.7 | -4.8 | 3.13 | 0.0"]}, "path_PBEsol_strain_percent_and_stress_GPa": "0.0 -0.01; 1.0 0.72; 2.5 1.8; 5.0 3.57; 7.5 5.23; 10.0 6.71; 12.5 7.99; 15.0 8.98; 17.5 9.7; 20.0 10.1; 21.3 10.2; 22.5 10.2; 23.8 9.94; 25.0 9.68", "path_RPBE_strain_percent_and_stress_GPa": "0.0 0.0; 1.0 0.64; 2.5 1.61; 5.0 3.11; 7.5 4.48; 10.0 5.69; 12.5 6.64; 15.0 7.31; 17.5 7.55; 20.0 7.29", "at_the_highest_stress_r2SCAN": {"space_group": "Cm (8)", "stresses_xx_yy_zz_yz_xz_xy_GPa_tension_positive": [0.0, 0.02, 10.5, -0.01, 0.0, 0.0], "bonds_in_the_cell_with_their_lengths_unstrained_and_here_ang": ["1 In–As: 2.65 to 3.02", "2 In–As: 2.65 to 2.70", "1 In–As: 2.65 to 2.64"], "structure": {"cell_ang": [[0.0, 3.372, 2.78], [-2.077, 0.0, 4.49], [2.077, 0.0, 4.49]], "atoms_ang": ["In 0.000 0.052 0.007", "As 0.000 0.791 2.933"]}}, "gaps_there_on_HSE06's_mesh_eV": {"HSE06": 0.0, "r2SCAN": 0.0}, "run_times": ["r²SCAN relaxation of the crystal, in VASP (2 atoms): 173 s on 16 vCPUs (AMD EPYC).", "r²SCAN relaxations along the path, in VASP, 4 runs (2 atoms): 809 to 1,330 s each on 16 vCPUs (AMD EPYC, Intel Xeon).", "r²SCAN single point at the peak, and a trial of moments, in VASP (2 atoms): 1,024 s on 16 vCPUs (AMD EPYC).", "HSE06 single point at the peak, in VASP (2 atoms): 1,713 s on 32 vCPUs (AMD EPYC).", "r²SCAN single point at the peak, in VASP (2 atoms): 31 s on 16 vCPUs (Intel Xeon).", "r²SCAN phonons and stiffness of the unstrained crystal, in VASP (32 atoms): 4,674 s on 32 vCPUs (AMD EPYC).", "r²SCAN phonons and stiffness of the strained crystal, in VASP (16 atoms): 5,815 s on 32 vCPUs (Intel Xeon).", "PBEsol relaxation of the crystal, in VASP (2 atoms): 38 s on 16 vCPUs (AMD EPYC).", "PBEsol relaxations along the path, in VASP, 2 runs (2 atoms): 396 to 1,204 s each on 16 vCPUs (AMD EPYC).", "RPBE relaxation of the crystal, in VASP (2 atoms): 62 s on 16 vCPUs (AMD EPYC).", "RPBE relaxations along the path, in VASP (2 atoms): 1,259 s on 16 vCPUs (AMD EPYC)."]}